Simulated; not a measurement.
{"formula": "FrNbCl6", "space_group": "C2/c", "property": "Bader charges", "method": {"name": "r²SCAN+rVV10, with Bader's analysis of the density", "program": "our DFT code", "known_error": "In our tests on over 100 crystals, our DFT code's and VASP's mean charges of an element differed by 0.01 e in the median, and by about 0.3 e at most, in perchlorates, where our DFT code's match a calculation with all the electrons."}, "notes": ["A Bader charge is not an oxidation state: in a salt it's usually smaller, and in an alloy it also counts how the atoms share the space.", "Our own script averages the atoms' charges, and gives any maximum of the density on a bond between two like atoms of a non-metal or metalloid to those atoms.", "The values leave out spin–orbit coupling.", "The remaining notes are on the crystal's structure and ground state.", "Nearly all the compounds of Fr from which the hull is built are copies of like elements' compounds, so a missing competing phase is likelier than usual.", "The gap of a halide in r²SCAN+rVV10 is typically 25 to 35% too narrow, by our tests."], "values": {"mean_charges_e": {"Fr": 0.91, "Nb": 2.47, "Cl": -0.56}, "mean_basin_volumes_Å3": {"Fr": 39.5, "Nb": 10.7, "Cl": 30.1}}, "structure": {"cell": {"a": 12.206, "b": 6.27, "c": 12.308, "beta": 101.32}, "sites": [["Fr", "4e", 0, 0.1093, 0.25], ["Nb", "4c", 0.25, 0.25, 0], ["Cl", "8f", 0.0804, 0.3915, 0.8987], ["Cl", "8f", 0.1531, 0.0582, 0.5393], ["Cl", "8f", 0.2155, 0.4166, 0.1627]], "relaxed_in": "r²SCAN+rVV10", "starting_structure": "a guess, made by putting other elements into another crystal's structure, with its cell estimated from like compounds, by learned potentials and a fit to DFT's volumes"}, "ground_state": {"method": "r²SCAN+rVV10", "program": "our DFT code", "energy_above_hull_meV_per_atom": 0, "magnetic_order": "none"}, "run_times": {"this_property": ["Our DFT code, r²SCAN+rVV10 single point with Bader charges (16 atoms, 80 k-points): 52 s on 16 vCPUs (Intel Xeon)."]}}